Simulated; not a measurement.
{"subject": "Diffusion of O along the Σ13 (320)[001] symmetric tilt boundary of Cu (fcc)", "series": ["Solutes and the host's own atoms diffusing along the Σ13 (320)[001] symmetric tilt boundary of Cu (fcc), in which the moving element changes", "Diffusion of O along grain boundaries of Cu (fcc), in which the boundary changes", "Diffusion of O along the Σ13 (320)[001] symmetric tilt boundary of metals, in which the host changes"], "method": "Plane-wave PAW r²SCAN, at a cutoff of 540 eV, with no spin–orbit coupling, zero-point energy, tunnelling or entropy. The periodic cell has 150 sites and one defect, 8.4 Å from its images. Its size is fixed, as are the atoms at its second boundary, 12.6 Å away. The perfect crystal's cell has 108 sites, and meshes that are about as dense. A learned potential proposed the defect's forms and the hops between them, some of several atoms at once, within about 4.5 Å of the boundary. An optimiser of ours then relaxed on r²SCAN's forces the forms that might be lowest, and the forms and saddles of the lowest routes, aiming at 0.03 eV/Å, on 6 k-points and with a Gaussian smearing of 0.25 eV. Those runs had no spin. Hops in which atoms pass from site to site in a ring round the cell were left out. Each relaxed hop was traced from end to end, in steps that move no atom by more than about 1 Å, so a short one may have no points but its ends and its top. No frequencies were calculated. Each energy is a single point on 35 k-points, with a search for lower electronic states, extrapolated from a smearing of 0.15 eV. There the program solves a few k-points and interpolates to the rest, and the search's trials take a coarser mesh. The other methods are such single points on r²SCAN's deciding structures, on 35 k-points, scaled to their own volume of Cu: PBEsol (510 eV, lengths × 0.9964) and RPBE (510 eV, lengths × 1.0269). Lengths, charges and moments are r²SCAN's. A route is a chain of hops that carries O on without end, at least partly along the named direction, and its migration barrier is its highest point over that defect's lowest form. Each activation energy counts from the lowest state in its own cell, so where the boundary binds the mover it can have a higher one than the crystal and still carry more. An activation energy adds the cost of forming that defect from the lowest state of O in the same cell, with the host's atoms taken from or given to the perfect crystal. O was made to travel only as an interstitial.", "known_errors": "In random cases without a gap, a second search, twice as hard and on another potential, changed the easiest direction's value by 0.03 eV on average (2% of the mean value), and by over 0.1 eV in 4 of 32, and the other direction's by 0.02 eV on average (1% of the mean value), and by over 0.1 eV in 3 of 32. In tests, mostly of metals' grain boundaries, a new search in a cell of about twice the area changed the easiest direction's value by 0.15 eV on average (8% of the mean value), and by over 0.1 eV in 7 of 12, and the other direction's by 0.13 eV on average (6% of the mean value), and by over 0.1 eV in 3 of 11. One ordered boundary or interface at 0 K isn't a real one, which is more disordered and has many routes.", "lab_check": "This sort missed its lab check, of activation energies in metals. Differences between guests in one metal were off by 0.41 eV, or 148% of their measured size. Differences between metals' self-diffusion were off by 0.50 eV, or 54% of their measured size. Most guests' measurements are of the triple product, which includes segregation, and were compared with the route's top over the guest in the perfect crystal. The median of three of our higher-energy boundaries stood for a polycrystal. Each was taken in its easiest direction, though a real polycrystal needs the harder ones too.", "clean_boundary": {"method": "r²SCAN", "crystal": "fcc", "sigma": 13, "disorientation_deg": 22.62, "energy_J_m2": 0.842, "excess_volume_A": 0.23, "work_of_separation_J_m2": 3.01, "roomiest_hole_radius_A": 1.97, "roomiest_hole_radius_in_the_bulk_A": 1.79, "repeat_in_coincidence_cells": 1, "found_by": "A search of 3,648 trials on interatomic potentials, ranked by the learned PET-MAD, varied the grains' slide, the boundary's number of atoms and its repeat, at the crystal's composition. r²SCAN relaxed the lowest candidates, and this is the lowest of those that ended soundly, or the simplest that ties with it. Another form lies within 3% of its energy."}, "in_the_perfect_crystal": [{"defect": "O on a site", "searched": {"PET-MAD": {"starts": 5, "forms": 1}, "r²SCAN": {"forms": 1}}, "forms": [{"form": "A", "O": {"neighbours_A": {"Cu": [2.0, 2.0, 2.0, 2.0]}, "next_atom_beyond_those_A": 2.66, "Voronoi_volume_A3": 10.8, "from_the_nearest_Cu_site_A": 0.98, "Bader_charge_e": -1.06}, "over_the_lowest_form_eV": {"r²SCAN": 0.0}}], "lowest_form_over_the_lowest_state_of_O_here_eV": {"r²SCAN": 0.28, "PBEsol": 0.25, "RPBE": 0.21}}, {"defect": "O as an interstitial", "searched": {"PET-MAD": {"starts": 23, "forms": 2, "paths": 8}, "r²SCAN": {"forms": 2, "paths": 1}}, "forms": [{"form": "A", "O": {"neighbours_A": {"Cu": [1.96, 1.96, 1.96, 1.97, 1.97, 1.97]}, "next_atom_beyond_those_A": 3.13, "Voronoi_volume_A3": 7.6, "Bader_charge_e": -1.17}, "over_the_lowest_form_eV": {"r²SCAN": 0.0}}, {"form": "B", "O": {"neighbours_A": {"Cu": [1.85, 1.85, 1.85, 1.85]}, "next_atom_beyond_those_A": 2.99, "Voronoi_volume_A3": 9.1, "Bader_charge_e": -1.09}, "over_the_lowest_form_eV": {"r²SCAN": 0.46}}], "lowest_form_over_the_lowest_state_of_O_here_eV": {"r²SCAN": 0.0, "PBEsol": 0.0, "RPBE": 0.0}, "main_hops": [{"hop": 1, "between_forms": ["A", "B"], "atoms_that_move_A": [["O", 1.54]], "O_at_the_top": {"neighbours_A": {"Cu": [1.84, 1.84, 1.85, 2.1]}, "next_atom_beyond_those_A": 2.49, "Voronoi_volume_A3": 8.6, "Bader_charge_e": -1.1}, "top_over_its_two_ends_eV": {"r²SCAN": [0.59, 0.14]}, "top_over_the_lowest_form_eV": {"r²SCAN": 0.59}}], "lowest_route_in_any_direction": {"hops_in_a_repeat": 2, "repeat_A": 2.53, "highest_hop": 1, "migration_barrier_eV": {"r²SCAN": 0.59, "PBEsol": 0.57, "RPBE": 0.47}}}], "at_the_boundary": [{"defect": "O on a site", "searched": {"PET-MAD": {"starts": 26, "forms": 12}, "r²SCAN": {"forms": 1}}, "forms": [{"form": "A", "O": {"height_A": 0.88, "neighbours_A": {"Cu": [1.94, 1.96, 1.97, 1.98]}, "next_atom_beyond_those_A": 2.53, "Voronoi_volume_A3": 10.5, "from_the_nearest_Cu_site_A": 0.99, "Bader_charge_e": -1.09}, "over_the_lowest_form_eV": {"r²SCAN": 0.0}}], "lowest_form_over_the_lowest_state_of_O_here_eV": {"r²SCAN": 0.12, "PBEsol": 0.11, "RPBE": 0.03}}, {"defect": "O as an interstitial", "searched": {"PET-MAD": {"starts": 72, "forms": 27, "paths": 213}, "r²SCAN": {"forms": 9, "paths": 6, "further_tops_looked_at": 15}}, "forms": [{"form": "A", "O": {"height_A": 0.0, "neighbours_A": {"Cu": [2.03, 2.03, 2.07, 2.07, 2.07, 2.07]}, "next_atom_beyond_those_A": 3.21, "Voronoi_volume_A3": 9.1, "Bader_charge_e": -1.14}, "over_the_lowest_form_eV": {"r²SCAN": 0.0}}, {"form": "B", "O": {"height_A": 0.0, "neighbours_A": {"Cu": [1.92, 2.01, 2.01, 2.02, 2.03]}, "next_atom_beyond_those_A": 2.71, "Voronoi_volume_A3": 9.4, "Bader_charge_e": -1.1}, "over_the_lowest_form_eV": {"r²SCAN": 0.13}}, {"form": "C", "O": {"height_A": 2.3, "neighbours_A": {"Cu": [1.99, 2.0, 2.01, 2.01, 2.06]}, "next_atom_beyond_those_A": 2.71, "Voronoi_volume_A3": 9.6, "Bader_charge_e": -1.1}, "host_atoms_well_off_their_sites": 1, "over_the_lowest_form_eV": {"r²SCAN": 0.39}}, {"form": "D", "O": {"height_A": 2.34, "neighbours_A": {"Cu": [1.99, 2.0, 2.0, 2.01, 2.05]}, "next_atom_beyond_those_A": 2.56, "Voronoi_volume_A3": 9.4, "Bader_charge_e": -1.12}, "host_atoms_well_off_their_sites": 2, "over_the_lowest_form_eV": {"r²SCAN": 0.47}}, {"form": "E", "O": {"height_A": 0.74, "neighbours_A": {"Cu": [1.87, 1.88, 2.03, 2.03, 2.11]}, "next_atom_beyond_those_A": 2.68, "Voronoi_volume_A3": 9.5, "Bader_charge_e": -1.12}, "over_the_lowest_form_eV": {"r²SCAN": 0.5}}, {"form": "F", "O": {"height_A": 2.42, "neighbours_A": {"Cu": [1.87, 1.88, 1.88, 1.89]}, "next_atom_beyond_those_A": 2.71, "Voronoi_volume_A3": 9.1, "Bader_charge_e": -1.09}, "over_the_lowest_form_eV": {"r²SCAN": 1.34}}], "lowest_form_over_the_lowest_state_of_O_here_eV": {"r²SCAN": 0.0, "PBEsol": 0.0, "RPBE": 0.0}, "main_hops": [{"hop": 1, "between_forms": ["B", "B"], "atoms_that_move_A": [["O", 1.54]], "O_at_the_top": {"height_A": 0.0, "neighbours_A": {"Cu": [2.04, 2.05, 2.19, 2.24, 2.24, 2.26, 2.26, 2.57, 2.58]}, "next_atom_beyond_those_A": 3.06, "Voronoi_volume_A3": 9.1, "Bader_charge_e": -1.09}, "top_over_its_two_ends_eV": {"r²SCAN": [0.3, 0.3]}, "top_over_the_lowest_form_eV": {"r²SCAN": 0.43}}, {"hop": 2, "between_forms": ["B", "E"], "atoms_that_move_A": [["O", 1.27]], "O_at_the_top": {"height_A": 0.5, "neighbours_A": {"Cu": [1.86, 1.87, 1.97, 1.99]}, "next_atom_beyond_those_A": 2.37, "Voronoi_volume_A3": 9.8, "Bader_charge_e": -1.11}, "top_over_its_two_ends_eV": {"r²SCAN": [0.4, 0.04]}, "top_over_the_lowest_form_eV": {"r²SCAN": 0.54}}, {"hop": 3, "between_forms": ["C", "E"], "atoms_that_move_A": [["O", 2.55], ["Cu", 1.28]], "O_at_the_top": {"height_A": 2.0, "neighbours_A": {"Cu": [1.91, 1.94, 1.95, 2.0]}, "next_atom_beyond_those_A": 2.47, "Voronoi_volume_A3": 9.7, "Bader_charge_e": -1.1}, "top_over_its_two_ends_eV": {"r²SCAN": [0.37, 0.26]}, "top_over_the_lowest_form_eV": {"r²SCAN": 0.76}}, {"hop": 4, "between_forms": ["D", "F"], "atoms_that_move_A": [["O", 1.96], ["Cu", 1.19], ["Cu", 0.84]], "O_at_the_top": {"height_A": 2.42, "neighbours_A": {"Cu": [1.87, 1.88, 1.88, 1.89]}, "next_atom_beyond_those_A": 2.71, "Voronoi_volume_A3": 9.1, "Bader_charge_e": -1.09}, "top": "Its higher end, as no barrier was found between the two.", "top_over_its_two_ends_eV": {"r²SCAN": [0.86, 0.0]}, "top_over_the_lowest_form_eV": {"r²SCAN": 1.33}}, {"hop": 5, "between_forms": ["B", "F"], "atoms_that_move_A": [["O", 4.28]], "O_at_the_top": {"height_A": 1.37, "neighbours_A": {"Cu": [1.88, 1.89, 1.91, 1.99]}, "next_atom_beyond_those_A": 2.39, "Voronoi_volume_A3": 8.8, "Bader_charge_e": -1.1}, "top_over_its_two_ends_eV": {"r²SCAN": [1.32, 0.12]}, "top_over_the_lowest_form_eV": {"r²SCAN": 1.45}}], "lowest_route_along_[001]": {"hops_in_a_repeat": 3, "repeat_A": {"[001]": 3.58, "[2-30]": 0.0}, "highest_hop": 2, "migration_barrier_eV": {"r²SCAN": 0.54, "PBEsol": 0.55, "RPBE": 0.41}}, "lowest_route_along_[2-30]": {"hops_in_a_repeat": 5, "repeat_A": {"[001]": 1.79, "[2-30]": 6.45}, "highest_hop": 5, "migration_barrier_eV": {"r²SCAN": 1.45, "PBEsol": 1.46, "RPBE": 1.21}}}], "result": {"in the perfect crystal": {"carried_in_r²SCAN_by": "O as an interstitial", "activation_energy_eV": {"r²SCAN": 0.59, "PBEsol": 0.57, "RPBE": 0.47}}, "along [001]": {"carried_in_r²SCAN_by": "O as an interstitial", "activation_energy_eV": {"r²SCAN": 0.54, "PBEsol": 0.55, "RPBE": 0.41}}, "along [2-30]": {"carried_in_r²SCAN_by": "O as an interstitial", "activation_energy_eV": {"r²SCAN": 1.45, "PBEsol": 1.46, "RPBE": 1.21}}, "segregation_energy_eV_negative_if_bound": {"r²SCAN": -1.14, "PBEsol": -1.16, "RPBE": -0.95}, "easiest_top_over_the_lowest_state_in_the_perfect_crystal_eV": {"r²SCAN": -0.6, "PBEsol": -0.61, "RPBE": -0.54}, "easiest_direction_less_the_perfect_crystal_eV": {"r²SCAN": -0.06, "PBEsol": -0.02, "RPBE": -0.06}, "agreement": "In r²SCAN and RPBE the activation energy is lower along the boundary. In PBEsol the difference is within 0.05 eV of zero. They span 0.04 eV, or 67% of the largest.", "with_the_segregation_energy_counted": {"about": "That difference plus the segregation energy is the change in the activation energy of the flux of O, while it's dilute and in equilibrium with the perfect crystal. A strongly bound one soon fills its sites, and then gains less.", "easiest_direction_less_the_perfect_crystal_eV": {"r²SCAN": -1.19, "PBEsol": -1.18, "RPBE": -1.01}, "agreement": "The methods agree on the sign. In r²SCAN, PBEsol and RPBE that flux has a lower activation energy along the boundary. They span 0.18 eV, or 15% of the largest."}, "log10_rates": {"about": "The common logarithm of (kT/h) exp(−E/kT), per second, with that activation energy as E. The prefactor is assumed, and entropies and correlation are left out, so it may be off by a few powers of ten.", "at_100_C": {"easiest direction": {"r²SCAN": 5.6, "PBEsol": 5.5, "RPBE": 7.4, "spread": 1.9}, "perfect crystal": {"r²SCAN": 4.9, "PBEsol": 5.2, "RPBE": 6.5, "spread": 1.6}}, "at_400_C": {"easiest direction": {"r²SCAN": 9.1, "PBEsol": 9.0, "RPBE": 10.1, "spread": 1.1}, "perfect crystal": {"r²SCAN": 8.7, "PBEsol": 8.9, "RPBE": 9.6, "spread": 0.9}}}}, "structures": {"of": "O as an interstitial, at the boundary, relaxed in r²SCAN", "cell_A": [[5.3635, 6.4461, 0.0], [-5.3635, 6.4461, 0.0], [0.0, 0.0, 25.2424]], "boundary_at_z_A": 12.62, "symbols": "Cu Cu Cu Cu Cu Cu Cu Cu Cu Cu Cu Cu Cu Cu Cu Cu Cu Cu Cu Cu Cu Cu Cu Cu Cu Cu Cu Cu Cu Cu Cu Cu Cu Cu Cu Cu Cu Cu Cu Cu Cu Cu Cu Cu Cu Cu Cu Cu Cu Cu Cu Cu Cu Cu Cu Cu Cu Cu Cu Cu Cu Cu Cu Cu Cu Cu Cu Cu Cu Cu Cu Cu Cu Cu Cu Cu Cu Cu Cu Cu Cu Cu Cu Cu Cu Cu Cu Cu Cu Cu Cu Cu Cu Cu Cu Cu Cu Cu Cu Cu Cu Cu Cu Cu Cu Cu Cu Cu Cu Cu Cu Cu Cu Cu Cu Cu Cu Cu Cu Cu Cu Cu Cu Cu Cu Cu Cu Cu Cu Cu Cu Cu Cu Cu Cu Cu Cu Cu Cu Cu Cu Cu Cu Cu Cu Cu Cu Cu Cu Cu O", "lowest_form_A": [[-0.0, 8.95, 0.0], [1.79, 12.72, 0.0], [-0.0, 11.37, 1.13], [1.79, 7.45, 1.27], [1.79, 9.88, 1.74], [1.79, 9.88, 23.51], [1.79, 7.45, 23.97], [-0.0, 11.37, 24.11], [1.79, 2.5, 0.0], [3.58, 6.27, 0.0], [1.79, 4.93, 1.13], [3.58, 1.01, 1.27], [3.58, 3.43, 1.74], [3.58, 3.43, 23.51], [3.58, 1.01, 23.97], [1.79, 4.93, 24.11], [3.58, 8.95, 0.0], [5.36, 12.72, 0.0], [3.58, 11.37, 1.13], [5.36, 7.45, 1.27], [5.36, 9.88, 1.74], [5.36, 9.88, 23.51], [5.36, 7.45, 23.97], [3.58, 11.37, 24.11], [1.79, 12.4, 2.44], [0.0, 8.45, 2.71], [0.0, 10.87, 3.43], [1.79, 6.95, 3.81], [1.79, 9.4, 4.27], [1.79, 11.89, 4.87], [0.0, 7.93, 5.25], [0.0, 10.39, 5.84], [-1.79, 6.43, 6.29], [1.79, 8.92, 6.75], [1.79, 11.38, 7.34], [-0.0, 7.42, 7.72], [0.0, 9.9, 8.31], [0.0, 12.36, 8.78], [1.79, 8.44, 9.17], [1.79, 10.87, 9.86], [0.0, 6.91, 10.15], [0.03, 9.43, 10.83], [0.03, 11.86, 11.34], [1.79, 7.93, 11.49], [-0.01, 6.59, 12.62], [1.79, 10.34, 12.62], [1.79, 7.93, 13.76], [0.03, 11.86, 13.91], [0.03, 9.43, 14.41], [0.0, 6.9, 15.09], [1.79, 10.87, 15.38], [1.79, 8.44, 16.08], [0.0, 12.36, 16.46], [0.0, 9.9, 16.94], [0.0, 7.42, 17.52], [1.79, 11.38, 17.91], [1.79, 8.92, 18.5], [-1.79, 6.43, 18.95], [0.0, 10.39, 19.4], [0.0, 7.93, 20.0], [1.79, 11.89, 20.37], [1.79, 9.4, 20.97], [1.79, 6.95, 21.43], [0.0, 10.87, 21.81], [0.0, 8.45, 22.53], [1.79, 12.4, 22.8], [3.58, 5.95, 2.44], [1.79, 2.0, 2.71], [1.79, 4.42, 3.43], [3.58, 0.51, 3.81], [3.58, 2.96, 4.27], [3.58, 5.44, 4.87], [1.79, 1.49, 5.25], [1.79, 3.94, 5.84], [0.0, -0.01, 6.29], [3.58, 2.47, 6.74], [3.58, 4.93, 7.34], [1.79, 0.98, 7.72], [1.79, 3.46, 8.31], [1.79, 5.91, 8.78], [3.58, 1.99, 9.16], [3.6, 4.42, 9.86], [1.79, 0.47, 10.16], [1.79, 2.95, 10.77], [1.79, 5.46, 11.28], [3.6, 1.48, 11.48], [1.79, 0.18, 12.62], [3.82, 3.88, 12.62], [3.6, 1.48, 13.77], [1.79, 5.46, 13.96], [1.79, 2.95, 14.47], [1.79, 0.47, 15.08], [3.6, 4.42, 15.38], [3.58, 1.99, 16.08], [1.79, 5.9, 16.46], [1.79, 3.46, 16.93], [1.79, 0.98, 17.52], [3.58, 4.93, 17.91], [3.58, 2.47, 18.5], [0.0, -0.01, 18.95], [1.79, 3.94, 19.4], [1.79, 1.49, 20.0], [3.58, 5.44, 20.37], [3.58, 2.96, 20.97], [3.58, 0.51, 21.44], [1.79, 4.43, 21.81], [1.79, 2.0, 22.53], [3.58, 5.95, 22.8], [5.36, 12.4, 2.44], [3.58, 8.45, 2.71], [3.58, 10.87, 3.43], [5.36, 6.95, 3.81], [5.36, 9.4, 4.27], [5.36, 11.89, 4.87], [3.58, 7.93, 5.25], [3.58, 10.39, 5.84], [1.79, 6.43, 6.3], [5.36, 8.92, 6.74], [5.36, 11.38, 7.34], [3.58, 7.42, 7.72], [3.57, 9.9, 8.3], [3.57, 12.36, 8.78], [5.36, 8.44, 9.16], [5.34, 10.87, 9.86], [3.57, 6.9, 10.15], [3.54, 9.43, 10.83], [3.55, 11.86, 11.34], [5.34, 7.92, 11.48], [3.59, 6.6, 12.62], [5.12, 10.32, 12.62], [5.34, 7.92, 13.77], [3.55, 11.86, 13.9], [3.55, 9.43, 14.41], [3.57, 6.91, 15.09], [5.34, 10.87, 15.38], [5.36, 8.44, 16.08], [3.57, 12.36, 16.46], [3.57, 9.9, 16.94], [3.58, 7.42, 17.52], [5.36, 11.38, 17.91], [5.36, 8.92, 18.5], [1.79, 6.43, 18.94], [3.57, 10.39, 19.4], [3.58, 7.93, 20.0], [5.36, 11.89, 20.37], [5.36, 9.4, 20.97], [5.36, 6.95, 21.44], [3.58, 10.87, 21.81], [3.58, 8.45, 22.54], [5.36, 12.4, 22.8], [1.79, 3.87, 12.62]], "top_of_the_easiest_route_A": [[0.0, 8.95, 0.0], [1.79, 12.72, 0.0], [0.0, 11.37, 1.13], [1.79, 7.45, 1.27], [1.79, 9.88, 1.74], [1.79, 9.88, 23.51], [1.79, 7.45, 23.97], [0.0, 11.37, 24.11], [1.79, 2.5, 0.0], [3.58, 6.27, 0.0], [1.79, 4.93, 1.13], [3.58, 1.01, 1.27], [3.58, 3.43, 1.74], [3.58, 3.43, 23.51], [3.58, 1.01, 23.97], [1.79, 4.93, 24.11], [3.58, 8.95, 0.0], [5.36, 12.72, 0.0], [3.58, 11.37, 1.13], [5.36, 7.45, 1.27], [5.36, 9.88, 1.74], [5.36, 9.88, 23.51], [5.36, 7.45, 23.97], [3.58, 11.37, 24.11], [1.79, 12.41, 2.44], [0.0, 8.46, 2.71], [-0.0, 10.89, 3.44], [1.79, 6.98, 3.8], [1.78, 9.43, 4.28], [1.78, 11.91, 4.87], [-0.0, 7.96, 5.25], [-0.0, 10.42, 5.85], [-1.8, 6.48, 6.29], [1.78, 8.96, 6.75], [1.77, 11.42, 7.34], [-0.0, 7.48, 7.72], [-0.01, 9.95, 8.33], [-0.01, 12.41, 8.79], [1.8, 8.49, 9.17], [1.76, 10.92, 9.87], [0.0, 7.01, 10.16], [0.01, 9.46, 10.9], [0.0, 11.89, 11.34], [1.86, 8.02, 11.49], [0.0, 6.78, 12.6], [1.87, 10.33, 12.61], [1.86, 7.94, 13.77], [0.01, 11.62, 13.88], [-0.0, 9.3, 14.38], [0.01, 6.88, 15.08], [1.85, 10.74, 15.31], [1.8, 8.37, 16.09], [0.01, 12.28, 16.4], [0.01, 9.85, 16.9], [0.0, 7.38, 17.53], [1.79, 11.32, 17.88], [1.79, 8.87, 18.5], [-1.78, 6.39, 18.96], [0.01, 10.35, 19.39], [0.0, 7.9, 20.0], [1.78, 11.85, 20.36], [1.79, 9.38, 20.97], [1.79, 6.93, 21.44], [0.0, 10.86, 21.81], [0.0, 8.44, 22.54], [1.79, 12.39, 22.8], [3.58, 5.96, 2.44], [1.79, 2.02, 2.71], [1.79, 4.44, 3.43], [3.57, 0.53, 3.8], [3.57, 2.98, 4.28], [3.58, 5.47, 4.87], [1.78, 1.52, 5.25], [1.79, 3.98, 5.84], [-0.01, 0.03, 6.3], [3.57, 2.51, 6.76], [3.58, 4.98, 7.34], [1.77, 1.03, 7.73], [1.78, 3.52, 8.3], [1.81, 5.99, 8.78], [3.56, 2.05, 9.17], [3.58, 4.47, 9.89], [1.75, 0.54, 10.18], [1.76, 3.08, 10.77], [1.79, 5.52, 11.28], [3.51, 1.59, 11.49], [1.81, 0.03, 12.64], [3.54, 3.9, 12.61], [3.53, 1.46, 13.77], [1.73, 5.4, 13.91], [1.75, 2.92, 14.47], [1.87, 0.34, 15.14], [3.54, 4.32, 15.34], [3.58, 1.93, 16.09], [1.76, 5.84, 16.5], [1.79, 3.4, 16.96], [1.8, 0.92, 17.54], [3.59, 4.88, 17.89], [3.59, 2.43, 18.5], [0.0, -0.06, 18.93], [1.8, 3.91, 19.41], [1.8, 1.45, 20.0], [3.59, 5.41, 20.37], [3.58, 2.93, 20.97], [3.58, 0.49, 21.44], [1.8, 4.41, 21.82], [1.79, 1.99, 22.54], [3.58, 5.94, 22.8], [5.36, 12.41, 2.44], [3.58, 8.46, 2.71], [3.57, 10.89, 3.43], [5.36, 6.98, 3.81], [5.36, 9.43, 4.28], [5.36, 11.92, 4.86], [3.57, 7.97, 5.25], [3.57, 10.43, 5.84], [1.79, 6.48, 6.29], [5.36, 8.96, 6.76], [5.36, 11.44, 7.32], [3.58, 7.48, 7.73], [3.57, 9.97, 8.29], [3.55, 12.44, 8.76], [5.35, 8.5, 9.2], [5.35, 10.98, 9.8], [3.61, 6.98, 10.18], [3.58, 9.54, 10.77], [3.54, 12.0, 11.25], [5.34, 7.97, 11.56], [3.55, 6.48, 12.64], [5.27, 10.8, 12.34], [5.34, 7.5, 13.92], [3.63, 11.84, 13.91], [3.7, 9.37, 14.38], [3.49, 6.79, 15.14], [5.37, 10.86, 15.48], [5.36, 8.35, 16.13], [3.61, 12.29, 16.5], [3.58, 9.84, 16.94], [3.57, 7.36, 17.54], [5.36, 11.32, 17.96], [5.37, 8.87, 18.52], [1.79, 6.39, 18.97], [3.56, 10.35, 19.41], [3.58, 7.9, 20.0], [5.36, 11.85, 20.39], [5.37, 9.38, 20.98], [5.37, 6.93, 21.43], [3.57, 10.86, 21.81], [3.58, 8.44, 22.54], [5.36, 12.39, 22.8], [0.33, 2.71, 13.12]]}, "run_times": ["search for forms and paths on the learned potential PET-MAD, 15 runs (108 to 151 atoms): 2 to 297 s each on 8 vCPUs (AMD EPYC, Intel Xeon).", "search for forms and paths on the learned potential PET-MAD (151 atoms): 2,964 s on 16 vCPUs (AMD EPYC).", "force constants on the learned potential PET-MAD, from which DFT's optimiser starts, 15 runs (150 to 151 atoms): 41 to 153 s each on 8 vCPUs (AMD EPYC, Intel Xeon).", "r²SCAN relaxations of forms, paths and saddles in the DFT code, 4 runs (150 to 151 atoms): 151 to 697 s each on 16 vCPUs (AMD EPYC).", "r²SCAN single point, with a search for lower electronic states, in the DFT code, 16 runs (108 to 151 atoms): 37 to 68 s each on one H100.", "PBEsol stresses of the perfect crystal, for its lattice, in the DFT code (1 atoms): 4 s on 16 vCPUs (AMD EPYC).", "PBEsol single point, with a search for lower electronic states, in the DFT code, 3 runs (108 to 150 atoms): 281 to 765 s each on 16 vCPUs (AMD EPYC, AMD EPYC 9755, Intel Xeon 6975P-C).", "RPBE stresses of the perfect crystal, for its lattice, in the DFT code (1 atoms): 5 s on 16 vCPUs (AMD EPYC).", "RPBE single point, with a search for lower electronic states, in the DFT code, 3 runs (108 to 150 atoms): 298 to 956 s each on 16 vCPUs (AMD EPYC, AMD EPYC 9755).", "r²SCAN relaxations of forms, paths and saddles in the DFT code, 15 runs (151 atoms): 11 to 166 s each on one H100.", "PBEsol single point, with a search for lower electronic states, in the DFT code, 6 runs (108 to 151 atoms): 23 to 35 s each on one H100.", "RPBE single point, with a search for lower electronic states, in the DFT code, 6 runs (108 to 151 atoms): 26 to 37 s each on one H100.", "r²SCAN single point, with a search for lower electronic states, in the DFT code, 2 runs (108 to 150 atoms): 441 to 741 s each on 16 vCPUs (AMD EPYC).", "r²SCAN relaxations of forms, paths and saddles in the DFT code, 4 runs (108 to 109 atoms): 211 to 590 s each on 8 vCPUs (AMD EPYC, Intel Xeon)."]}